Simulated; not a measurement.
{"series": "Adsorption of compounds of B on fluorinated α-Al₂O₃(0001), with 15.3 bridging F per nm²", "what_changes": "the ligands", "about": "These values are gathered from the members' own records, and the series may have further members that aren't given here. A pair of members is compared in the methods that have both. The methods disagree on it if two put it in opposite orders, each by more than any stated margin, and it's otherwise too close to tell if one is within that margin. Signs are counted likewise. A percentage is null where the mean size is within the margin. Agreement between methods doesn't show that they're right.", "quantities": [{"quantity": "adsorption energy, in eV", "methods_and_checks": ["Plane-wave PAW DFT, with one adsorbate in a periodic slab's cell. A learned potential proposed the poses, r²SCAN+rVV10 relaxed the best, and the other functionals took its lowest structure, which they relaxed again on metals and left as it was elsewhere, so another form may be lower in them. Each value is for the lowest structure found in which the adsorbate stays whole, counted from the clean slab and the free adsorbate, and is negative for binding. A member that reacted in every start, or in effect in its lowest structure, is missing. Reactions weren't searched for and no barrier was calculated, so a member with no remark on a lower product may be only metastable too. Members can also differ in their cell, as each one's coverage shows, and unlike surfaces in their slab's thickness and in how fully they're ended."], "members": [{"member": "BH3", "note": "0.7 per nm²; no bond to the surface; counted from the monomer, though its vapour can be largely dimers; its class is unchecked against measurements", "r²SCAN+rVV10": -0.21, "rev-vdW-DF2": -0.18, "RPBE-D3": -0.15, "HSE06-D3": -0.21, "ωB97M-V": -0.2}, {"member": "BF3", "note": "0.7 per nm²; no bond to the surface; its class is unchecked against measurements", "r²SCAN+rVV10": -0.26, "rev-vdW-DF2": -0.17, "RPBE-D3": -0.16, "HSE06-D3": -0.2, "ωB97M-V": -0.23}, {"member": "BCl3", "note": "0.7 per nm²; no bond to the surface; its class is unchecked against measurements", "r²SCAN+rVV10": -0.31, "rev-vdW-DF2": -0.26, "RPBE-D3": -0.29, "HSE06-D3": -0.39, "ωB97M-V": -0.34}, {"member": "BMe3", "note": "0.7 per nm²; no bond to the surface; its class is unchecked against measurements", "r²SCAN+rVV10": -0.31, "rev-vdW-DF2": -0.28, "RPBE-D3": -0.32, "HSE06-D3": -0.37, "ωB97M-V": -0.34}], "agreement": {"margin": 0.05, "all methods": {"on_each_member's_sign": {"agree": 4, "disagree": 0}, "on_each_pair's_order": {"agree": 2, "disagree": 0, "too_close_to_tell": 4}}, "rev-vdW-DF2 against r²SCAN+rVV10": {"on_each_member's_sign": {"agree": 4, "disagree": 0}, "on_each_pair's_order": {"agree": 2, "disagree": 0, "too_close_to_tell": 4}, "mean_difference": 0.05, "mean_absolute_difference_as_percent_of_the_mean_size": 18.3, "mean_absolute_difference_in_changes_between_members_as_percent_of_their_mean_size": 57.1}, "RPBE-D3 against r²SCAN+rVV10": {"on_each_member's_sign": {"agree": 4, "disagree": 0}, "on_each_pair's_order": {"agree": 2, "disagree": 0, "too_close_to_tell": 4}, "mean_difference": 0.0425, "mean_absolute_difference_as_percent_of_the_mean_size": 17.4, "mean_absolute_difference_in_changes_between_members_as_percent_of_their_mean_size": 105.7}, "HSE06-D3 against r²SCAN+rVV10": {"on_each_member's_sign": {"agree": 4, "disagree": 0}, "on_each_pair's_order": {"agree": 2, "disagree": 0, "too_close_to_tell": 4}, "mean_difference": -0.02, "mean_absolute_difference_as_percent_of_the_mean_size": 18.3, "mean_absolute_difference_in_changes_between_members_as_percent_of_their_mean_size": 137.1}, "ωB97M-V against r²SCAN+rVV10": {"on_each_member's_sign": {"agree": 4, "disagree": 0}, "on_each_pair's_order": {"agree": 2, "disagree": 0, "too_close_to_tell": 4}, "mean_difference": -0.005, "mean_absolute_difference_as_percent_of_the_mean_size": 9.2, "mean_absolute_difference_in_changes_between_members_as_percent_of_their_mean_size": 62.9}}}]}